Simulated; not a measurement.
{"subject": "Diffusion of F along the Σ3 (112)[1-10] symmetric tilt boundary of Al (fcc)", "series": ["Solutes and the host's own atoms diffusing along the Σ3 (112)[1-10] symmetric tilt boundary of Al (fcc), in which the moving element changes", "Diffusion of F along grain boundaries of Al (fcc), in which the boundary changes", "Diffusion of F along the Σ3 (112)[1-10] symmetric tilt boundary of metals, in which the host changes"], "method": "Plane-wave PAW r²SCAN, at a cutoff of 570 eV, with no spin–orbit coupling, zero-point energy, tunnelling or entropy. The periodic cell has 128 sites and one defect, 8.9 Å from its images. Its size is fixed, as are the atoms at its second boundary, 13.4 Å away. The perfect crystal's cell has 108 sites, and meshes that are about as dense. A learned potential proposed the defect's forms and the hops between them, some of several atoms at once, within about 4.5 Å of the boundary. An optimiser of ours then relaxed on r²SCAN's forces the forms that might be lowest, and the forms and saddles of the lowest routes, aiming at 0.03 eV/Å, on 4 k-points and with a Gaussian smearing of 0.25 eV. Those runs had no spin. It passed by those of the host's hops that the potential, corrected by the case's DFT results, put about 0.3 eV or more under their route's top. Hops in which atoms pass from site to site in a ring round the cell were left out. Each relaxed hop was traced from end to end, in steps that move no atom by more than about 1 Å, so a short one may have no points but its ends and its top. No frequencies were calculated. Each energy is a single point on 26 k-points, with a search for lower electronic states, extrapolated from a smearing of 0.15 eV. There the program solves a few k-points and interpolates to the rest, and the search's trials take a coarser mesh. The other methods are such single points on r²SCAN's deciding structures, on 26 k-points, scaled to their own volume of Al: PBEsol (510 eV, lengths × 1.0048) and RPBE (510 eV, lengths × 1.0177). Lengths, charges and moments are r²SCAN's. A route is a chain of hops that carries F on without end, at least partly along the named direction, and its migration barrier is its highest point over that defect's lowest form. A guest and its vacancy or extra atom travel together, within about half the cell's width, so routes on which they part are left out. Each activation energy counts from the lowest state in its own cell, so where the boundary binds the mover it can have a higher one than the crystal and still carry more. An activation energy adds the cost of forming that defect from the lowest state of F in the same cell, with the host's atoms taken from or given to the perfect crystal.", "known_errors": "In random cases without a gap, a second search, twice as hard and on another potential, changed the easiest direction's value by 0.03 eV on average (2% of the mean value), and by over 0.1 eV in 4 of 32, and the other direction's by 0.02 eV on average (1% of the mean value), and by over 0.1 eV in 3 of 32. In tests, mostly of metals' grain boundaries, a new search in a cell of about twice the area changed the easiest direction's value by 0.15 eV on average (8% of the mean value), and by over 0.1 eV in 7 of 12, and the other direction's by 0.13 eV on average (6% of the mean value), and by over 0.1 eV in 3 of 11. One ordered boundary or interface at 0 K isn't a real one, which is more disordered and has many routes.", "lab_check": "This sort missed its lab check, of activation energies in metals. Differences between guests in one metal were off by 0.41 eV, or 148% of their measured size. Differences between metals' self-diffusion were off by 0.50 eV, or 54% of their measured size. Most guests' measurements are of the triple product, which includes segregation, and were compared with the route's top over the guest in the perfect crystal. The median of three of our higher-energy boundaries stood for a polycrystal. Each was taken in its easiest direction, though a real polycrystal needs the harder ones too.", "clean_boundary": {"method": "r²SCAN", "crystal": "fcc", "sigma": 3, "disorientation_deg": 60.0, "energy_J_m2": 0.508, "excess_volume_A": 0.34, "work_of_separation_J_m2": 1.65, "roomiest_hole_radius_A": 2.2, "roomiest_hole_radius_in_the_bulk_A": 2.0, "repeat_in_coincidence_cells": 1, "found_by": "A search of 2,424 trials on interatomic potentials, ranked by the learned PET-MAD, varied the grains' slide, the boundary's number of atoms and its repeat, at the crystal's composition. r²SCAN relaxed the lowest candidates, and this is the lowest of those that ended soundly, or the simplest that ties with it."}, "in_the_perfect_crystal": [{"defect": "F on a site", "searched": {"PET-MAD": {"starts": 5, "forms": 1}, "r²SCAN": {"forms": 1}}, "forms": [{"form": "A", "F": {"neighbours_A": {"Al": [1.94, 1.94, 1.94]}, "next_atom_beyond_those_A": 3.23, "Voronoi_volume_A3": 14.9, "from_the_nearest_Al_site_A": 1.55}, "over_the_lowest_form_eV": {"r²SCAN": 0.0}}], "lowest_form_over_the_lowest_state_of_F_here_eV": {"r²SCAN": 0.0, "PBEsol": 0.0, "RPBE": 0.0}}, {"defect": "F in place of Al, with one Al vacancy", "searched": {"PET-MAD": {"starts": 20, "forms": 9, "paths": 251}, "r²SCAN": {"forms": 3, "paths": 5, "further_tops_looked_at": 5}}, "forms": [{"form": "A", "F": {"neighbours_A": {"Al": [1.83, 1.83]}, "next_atom_beyond_those_A": 3.18, "Voronoi_volume_A3": 18.3, "from_the_nearest_Al_site_A": 1.66}, "emptiest_Al_site_before_it_was_emptied": {"neighbours_A": {"Al": [2.82, 2.82, 2.82, 2.82, 2.82, 2.82, 2.82, 2.82, 2.82, 2.82, 2.82, 2.82]}, "next_atom_beyond_those_A": 3.99, "Voronoi_volume_A3": 15.9}, "nearest_atom_to_that_site_now_A": 1.66, "F_to_that_A": 1.66, "over_the_lowest_form_eV": {"r²SCAN": 0.0}}], "lowest_form_over_the_lowest_state_of_F_here_eV": {"r²SCAN": 0.1, "PBEsol": 0.21, "RPBE": 0.05}, "main_hops": [{"hop": 1, "between_forms": ["A", "A"], "atoms_that_move_A": [["Al", 2.83]], "Al_at_the_top": {"neighbours_A": {"F": [1.89]}, "next_atom_beyond_those_A": 2.55, "Voronoi_volume_A3": 18.1}, "top_over_its_two_ends_eV": {"r²SCAN": [1.01, 1.01]}, "top_over_the_lowest_form_eV": {"r²SCAN": 1.01}}], "lowest_route_in_any_direction": {"hops_in_a_repeat": 6, "repeat_A": 2.83, "highest_hop": 1, "migration_barrier_eV": {"r²SCAN": 1.01, "PBEsol": 0.84, "RPBE": 0.87}}}, {"defect": "F as an interstitial", "searched": {"PET-MAD": {"starts": 19, "forms": 1, "paths": 5}, "r²SCAN": {"forms": 1, "paths": 1}}, "forms": [{"form": "A", "F": {"neighbours_A": {"Al": [1.99, 2.0, 2.0, 2.0]}, "next_atom_beyond_those_A": 3.3, "Voronoi_volume_A3": 11.7}, "over_the_lowest_form_eV": {"r²SCAN": 0.0}}], "lowest_form_over_the_lowest_state_of_F_here_eV": {"r²SCAN": 0.3, "PBEsol": 0.15, "RPBE": 0.28}, "main_hops": [{"hop": 1, "between_forms": ["A", "A"], "atoms_that_move_A": [["F", 2.0]], "F_at_the_top": {"neighbours_A": {"Al": [1.79, 1.79]}, "next_atom_beyond_those_A": 2.63, "Voronoi_volume_A3": 11.7}, "top_over_its_two_ends_eV": {"r²SCAN": [0.57, 0.57]}, "top_over_the_lowest_form_eV": {"r²SCAN": 0.57}}], "lowest_route_in_any_direction": {"hops_in_a_repeat": 2, "repeat_A": 2.83, "highest_hop": 1, "migration_barrier_eV": {"r²SCAN": 0.57, "PBEsol": 0.49, "RPBE": 0.43}}}], "at_the_boundary": [{"defect": "F on a site", "searched": {"PET-MAD": {"starts": 26, "forms": 11}, "r²SCAN": {"forms": 3}}, "forms": [{"form": "A", "F": {"height_A": 0.9, "neighbours_A": {"Al": [1.85, 1.86]}, "next_atom_beyond_those_A": 3.1, "Voronoi_volume_A3": 16.4, "from_the_nearest_Al_site_A": 1.23}, "over_the_lowest_form_eV": {"r²SCAN": 0.0}}], "lowest_form_over_the_lowest_state_of_F_here_eV": {"r²SCAN": 0.0, "PBEsol": 0.04, "RPBE": 0.0}}, {"defect": "F in place of Al, with one Al vacancy", "searched": {"PET-MAD": {"starts": 210, "forms": 238, "paths": 769}, "r²SCAN": {"forms": 27, "paths": 16, "further_tops_looked_at": 62}}, "forms": [{"form": "A", "F": {"height_A": 2.95, "neighbours_A": {"Al": [1.83, 1.86]}, "next_atom_beyond_those_A": 3.0, "Voronoi_volume_A3": 20.4, "from_the_nearest_Al_site_A": 1.62}, "emptiest_Al_site_before_it_was_emptied": {"height_A": 2.2, "neighbours_A": {"Al": [2.77, 2.77, 2.82, 2.82, 2.82, 2.82, 2.85, 2.92, 2.92, 2.99, 3.14]}, "next_atom_beyond_those_A": 3.69, "Voronoi_volume_A3": 17.8}, "nearest_atom_to_that_site_now_A": 1.67, "F_to_that_A": 1.67, "over_the_lowest_form_eV": {"r²SCAN": 0.0}}, {"form": "B", "F": {"height_A": 0.33, "neighbours_A": {"Al": [1.87, 1.87]}, "next_atom_beyond_those_A": 2.68, "Voronoi_volume_A3": 18.4, "from_the_nearest_Al_site_A": 1.46}, "emptiest_Al_site_before_it_was_emptied": {"height_A": 0.5, "neighbours_A": {"Al": [2.7, 2.7, 2.78, 2.79, 2.79, 2.8, 2.8, 2.82, 2.82, 3.14, 3.14]}, "next_atom_beyond_those_A": 3.92, "Voronoi_volume_A3": 17.1}, "nearest_atom_to_that_site_now_A": 1.51, "F_to_that_A": 1.51, "over_the_lowest_form_eV": {"r²SCAN": 0.02}}, {"form": "C", "F": {"height_A": 2.15, "neighbours_A": {"Al": [1.83, 1.85]}, "next_atom_beyond_those_A": 3.2, "Voronoi_volume_A3": 19.9, "from_the_nearest_Al_site_A": 1.42}, "emptiest_Al_site_before_it_was_emptied": {"height_A": 3.14, "neighbours_A": {"Al": [2.76, 2.8, 2.82, 2.82, 2.82, 2.82, 2.84, 2.84, 2.86, 2.86, 2.86, 2.86]}, "next_atom_beyond_those_A": 3.95, "Voronoi_volume_A3": 16.0}, "nearest_atom_to_that_site_now_A": 1.88, "F_to_that_A": 1.88, "over_the_lowest_form_eV": {"r²SCAN": 0.05}}, {"form": "D", "F": {"height_A": 0.29, "neighbours_A": {"Al": [1.83, 1.87]}, "next_atom_beyond_those_A": 2.85, "Voronoi_volume_A3": 19.5, "from_the_nearest_Al_site_A": 1.66}, "emptiest_Al_site_before_it_was_emptied": {"height_A": 1.14, "neighbours_A": {"Al": [2.8, 2.8, 2.82, 2.82, 2.82, 2.82, 2.84, 2.84, 2.9, 2.9, 2.92]}, "next_atom_beyond_those_A": 3.69, "Voronoi_volume_A3": 17.3}, "nearest_atom_to_that_site_now_A": 1.68, "F_to_that_A": 1.68, "over_the_lowest_form_eV": {"r²SCAN": 0.09}}, {"form": "E", "F": {"height_A": 0.46, "neighbours_A": {"Al": [1.85, 1.85]}, "next_atom_beyond_those_A": 2.77, "Voronoi_volume_A3": 19.4, "from_the_nearest_Al_site_A": 1.58, "Bader_charge_e": -1.03}, "emptiest_Al_site_before_it_was_emptied": {"height_A": 0.65, "neighbours_A": {"Al": [2.79, 2.81, 2.81, 2.82, 2.82, 2.82, 2.82, 2.85, 2.86, 2.86, 3.14]}, "next_atom_beyond_those_A": 3.97, "Voronoi_volume_A3": 17.3}, "nearest_atom_to_that_site_now_A": 1.68, "F_to_that_A": 1.68, "over_the_lowest_form_eV": {"r²SCAN": 0.18}}, {"form": "F", "F": {"height_A": 1.09, "neighbours_A": {"Al": [1.82, 1.86]}, "next_atom_beyond_those_A": 3.14, "Voronoi_volume_A3": 19.3, "from_the_nearest_Al_site_A": 1.47}, "emptiest_Al_site_before_it_was_emptied": {"height_A": 0.5, "neighbours_A": {"Al": [2.7, 2.7, 2.78, 2.79, 2.79, 2.8, 2.8, 2.82, 2.82, 3.14, 3.14]}, "next_atom_beyond_those_A": 3.92, "Voronoi_volume_A3": 17.1}, "nearest_atom_to_that_site_now_A": 1.69, "F_to_that_A": 1.69, "over_the_lowest_form_eV": {"r²SCAN": 0.18}}, {"form": "G", "F": {"height_A": 0.45, "neighbours_A": {"Al": [1.86, 1.87]}, "next_atom_beyond_those_A": 2.91, "Voronoi_volume_A3": 17.7, "from_the_nearest_Al_site_A": 1.24}, "emptiest_Al_site_before_it_was_emptied": {"height_A": 1.68, "neighbours_A": {"Al": [2.7, 2.7, 2.75, 2.75, 2.76, 2.77, 2.77, 2.81, 2.81, 2.82, 2.82]}, "next_atom_beyond_those_A": 3.82, "Voronoi_volume_A3": 15.6}, "nearest_atom_to_that_site_now_A": 1.49, "F_to_that_A": 1.49, "over_the_lowest_form_eV": {"r²SCAN": 0.28}}, {"form": "H", "F": {"height_A": 0.23, "neighbours_A": {"Al": [1.86, 1.88]}, "next_atom_beyond_those_A": 2.64, "Voronoi_volume_A3": 18.2, "from_the_nearest_Al_site_A": 1.58}, "emptiest_Al_site_before_it_was_emptied": {"height_A": 1.68, "neighbours_A": {"Al": [2.7, 2.7, 2.75, 2.75, 2.76, 2.77, 2.77, 2.81, 2.81, 2.82, 2.82]}, "next_atom_beyond_those_A": 3.82, "Voronoi_volume_A3": 15.6}, "nearest_atom_to_that_site_now_A": 2.46, "F_to_that_A": 2.46, "over_the_lowest_form_eV": {"r²SCAN": 0.3}}], "lowest_form_over_the_lowest_state_of_F_here_eV": {"r²SCAN": 0.22, "PBEsol": 0.39, "RPBE": 0.24}, "main_hops": [{"hop": 1, "between_forms": ["one that isn't listed", "one that isn't listed"], "atoms_that_move_A": [["Al", 2.6], ["F", 1.23]], "F_at_the_top": {"height_A": 1.09, "neighbours_A": {"Al": [1.81, 1.85]}, "next_atom_beyond_those_A": 3.11, "Voronoi_volume_A3": 19.1}, "top_over_the_lowest_form_eV": {"r²SCAN": 0.54}}, {"hop": 2, "between_forms": ["B", "G"], "atoms_that_move_A": [["Al", 1.75], ["F", 1.49]], "F_at_the_top": {"height_A": 0.12, "neighbours_A": {"Al": [1.78, 1.88]}, "next_atom_beyond_those_A": 2.94, "Voronoi_volume_A3": 17.4}, "top_over_its_two_ends_eV": {"r²SCAN": [0.59, 0.33]}, "top_over_the_lowest_form_eV": {"r²SCAN": 0.62}}, {"hop": 3, "between_forms": ["F", "D"], "atoms_that_move_A": [["Al", 2.7], ["F", 1.96]], "F_at_the_top": {"height_A": 0.96, "neighbours_A": {"Al": [1.84, 1.91, 2.4]}, "next_atom_beyond_those_A": 3.11, "Voronoi_volume_A3": 15.9}, "top_over_its_two_ends_eV": {"r²SCAN": [0.64, 0.73]}, "top_over_the_lowest_form_eV": {"r²SCAN": 0.82}}, {"hop": 4, "between_forms": ["one that isn't listed", "D"], "atoms_that_move_A": [["Al", 2.63]], "Al_at_the_top": {"height_A": 0.46, "neighbours_A": {"F": [1.76]}, "next_atom_beyond_those_A": 2.52, "Voronoi_volume_A3": 19.4}, "top_over_the_lowest_form_eV": {"r²SCAN": 0.83}}, {"hop": 5, "between_forms": ["E", "H"], "atoms_that_move_A": [["Al", 2.78], ["F", 0.81]], "F_at_the_top": {"height_A": 0.5, "neighbours_A": {"Al": [1.79, 1.82]}, "next_atom_beyond_those_A": 2.99, "Voronoi_volume_A3": 16.6}, "top_over_its_two_ends_eV": {"r²SCAN": [0.7, 0.57]}, "top_over_the_lowest_form_eV": {"r²SCAN": 0.88}}], "lowest_route_along_[1-10]": {"hops_in_a_repeat": 6, "repeat_A": {"[1-10]": 2.83, "[11-1]": 0.0}, "highest_hop": 2, "migration_barrier_eV": {"r²SCAN": 0.62, "PBEsol": 0.53, "RPBE": 0.52}}, "lowest_route_along_[11-1]": {"hops_in_a_repeat": 12, "repeat_A": {"[1-10]": 2.82, "[11-1]": 6.92}, "highest_hop": 5, "migration_barrier_eV": {"r²SCAN": 0.88, "PBEsol": 0.78, "RPBE": 0.7}}}, {"defect": "F as an interstitial", "searched": {"PET-MAD": {"starts": 85, "forms": 26, "paths": 242}, "r²SCAN": {"forms": 8, "paths": 9, "further_tops_looked_at": 10}}, "forms": [{"form": "A", "F": {"height_A": 0.93, "neighbours_A": {"Al": [1.8, 1.87]}, "next_atom_beyond_those_A": 2.73, "Voronoi_volume_A3": 14.4}, "over_the_lowest_form_eV": {"r²SCAN": 0.0}}, {"form": "B", "F": {"height_A": 0.34, "neighbours_A": {"Al": [1.96, 1.96, 1.97]}, "next_atom_beyond_those_A": 2.8, "Voronoi_volume_A3": 13.6}, "over_the_lowest_form_eV": {"r²SCAN": 0.04}}, {"form": "C", "F": {"height_A": 0.59, "neighbours_A": {"Al": [1.82, 1.98, 2.09]}, "next_atom_beyond_those_A": 2.92, "Voronoi_volume_A3": 13.4}, "over_the_lowest_form_eV": {"r²SCAN": 0.06}}, {"form": "D", "F": {"height_A": 0.26, "neighbours_A": {"Al": [1.9, 1.95, 1.98]}, "next_atom_beyond_those_A": 2.97, "Voronoi_volume_A3": 13.5}, "over_the_lowest_form_eV": {"r²SCAN": 0.17}}, {"form": "E", "F": {"height_A": 1.12, "neighbours_A": {"Al": [1.93, 1.93, 1.98, 2.42]}, "next_atom_beyond_those_A": 3.22, "Voronoi_volume_A3": 12.8}, "over_the_lowest_form_eV": {"r²SCAN": 0.58}}, {"form": "F", "F": {"height_A": 0.57, "neighbours_A": {"Al": [1.9, 1.92, 2.04]}, "next_atom_beyond_those_A": 2.73, "Voronoi_volume_A3": 13.5}, "over_the_lowest_form_eV": {"r²SCAN": 0.59}}], "lowest_form_over_the_lowest_state_of_F_here_eV": {"r²SCAN": 0.04, "PBEsol": 0.0, "RPBE": 0.06}, "main_hops": [{"hop": 1, "between_forms": ["A", "D"], "atoms_that_move_A": [["F", 1.71]], "F_at_the_top": {"height_A": 0.3, "neighbours_A": {"Al": [1.85, 1.86]}, "next_atom_beyond_those_A": 2.45, "Voronoi_volume_A3": 13.9}, "top_over_its_two_ends_eV": {"r²SCAN": [0.2, 0.04]}, "top_over_the_lowest_form_eV": {"r²SCAN": 0.2}}, {"hop": 2, "between_forms": ["B", "F"], "atoms_that_move_A": [["F", 1.72]], "F_at_the_top": {"height_A": 0.57, "neighbours_A": {"Al": [1.9, 1.92, 2.04]}, "next_atom_beyond_those_A": 2.73, "Voronoi_volume_A3": 13.5}, "top": "Its higher end, as no barrier was found between the two.", "top_over_its_two_ends_eV": {"r²SCAN": [0.56, 0.0]}, "top_over_the_lowest_form_eV": {"r²SCAN": 0.59}}, {"hop": 3, "between_forms": ["F", "C"], "atoms_that_move_A": [["F", 2.98]], "F_at_the_top": {"height_A": 0.22, "neighbours_A": {"Al": [1.86, 1.87]}, "next_atom_beyond_those_A": 2.44, "Voronoi_volume_A3": 13.7}, "top_over_its_two_ends_eV": {"r²SCAN": [0.07, 0.6]}, "top_over_the_lowest_form_eV": {"r²SCAN": 0.67}}, {"hop": 4, "between_forms": ["E", "C"], "atoms_that_move_A": [["F", 2.3]], "F_at_the_top": {"height_A": 0.79, "neighbours_A": {"Al": [1.85, 1.87]}, "next_atom_beyond_those_A": 2.3, "Voronoi_volume_A3": 13.5}, "top_over_its_two_ends_eV": {"r²SCAN": [0.09, 0.61]}, "top_over_the_lowest_form_eV": {"r²SCAN": 0.67}}, {"hop": 5, "between_forms": ["E", "D"], "atoms_that_move_A": [["F", 1.76]], "F_at_the_top": {"height_A": 0.62, "neighbours_A": {"Al": [1.81, 1.86]}, "next_atom_beyond_those_A": 2.52, "Voronoi_volume_A3": 13.8}, "top_over_its_two_ends_eV": {"r²SCAN": [0.11, 0.52]}, "top_over_the_lowest_form_eV": {"r²SCAN": 0.68}}], "lowest_route_along_[1-10]": {"hops_in_a_repeat": 2, "repeat_A": {"[1-10]": 2.82, "[11-1]": 0.0}, "highest_hop": 1, "migration_barrier_eV": {"r²SCAN": 0.2, "PBEsol": 0.18, "RPBE": 0.17}}, "lowest_route_along_[11-1]": {"hops_in_a_repeat": 6, "repeat_A": {"[1-10]": 5.65, "[11-1]": 6.92}, "highest_hop": 5, "migration_barrier_eV": {"r²SCAN": 0.68, "PBEsol": 0.64, "RPBE": 0.59}}}], "result": {"in the perfect crystal": {"carried_in_r²SCAN_by": "F as an interstitial", "activation_energy_eV": {"r²SCAN": 0.86, "PBEsol": 0.64, "RPBE": 0.71}}, "along [1-10]": {"carried_in_r²SCAN_by": "F as an interstitial", "activation_energy_eV": {"r²SCAN": 0.24, "PBEsol": 0.18, "RPBE": 0.23}}, "along [11-1]": {"carried_in_r²SCAN_by": "F as an interstitial", "activation_energy_eV": {"r²SCAN": 0.72, "PBEsol": 0.64, "RPBE": 0.64}}, "segregation_energy_eV_negative_if_bound": {"r²SCAN": -0.55, "PBEsol": -0.49, "RPBE": -0.47}, "easiest_top_over_the_lowest_state_in_the_perfect_crystal_eV": {"r²SCAN": -0.31, "PBEsol": -0.31, "RPBE": -0.25}, "easiest_direction_less_the_perfect_crystal_eV": {"r²SCAN": -0.63, "PBEsol": -0.46, "RPBE": -0.49}, "agreement": "The methods agree on the sign. In r²SCAN, PBEsol and RPBE the activation energy is lower along the boundary. They span 0.17 eV, or 27% of the largest.", "with_the_segregation_energy_counted": {"about": "That difference plus the segregation energy is the change in the activation energy of the flux of F, while it's dilute and in equilibrium with the perfect crystal. A strongly bound one soon fills its sites, and then gains less.", "easiest_direction_less_the_perfect_crystal_eV": {"r²SCAN": -1.18, "PBEsol": -0.95, "RPBE": -0.96}, "agreement": "The methods agree on the sign. In r²SCAN, PBEsol and RPBE that flux has a lower activation energy along the boundary. They span 0.23 eV, or 19% of the largest."}, "log10_rates": {"about": "The common logarithm of (kT/h) exp(−E/kT), per second, with that activation energy as E. The prefactor is assumed, and entropies and correlation are left out, so it may be off by a few powers of ten.", "at_100_C": {"easiest direction": {"r²SCAN": 9.6, "PBEsol": 10.5, "RPBE": 9.8, "spread": 0.9}, "perfect crystal": {"r²SCAN": 1.3, "PBEsol": 4.2, "RPBE": 3.3, "spread": 2.9}}, "at_400_C": {"easiest direction": {"r²SCAN": 11.4, "PBEsol": 11.8, "RPBE": 11.4, "spread": 0.4}, "perfect crystal": {"r²SCAN": 6.7, "PBEsol": 8.4, "RPBE": 7.8, "spread": 1.7}}}}, "structures": {"of": "F as an interstitial, at the boundary, relaxed in r²SCAN", "cell_A": [[5.6493, 6.9189, 0.0], [-5.6493, 6.9189, 0.0], [0.0, 0.0, 26.7754]], "boundary_at_z_A": 13.39, "symbols": "Al Al Al Al Al Al Al Al Al Al Al Al Al Al Al Al Al Al Al Al Al Al Al Al Al Al Al Al Al Al Al Al Al Al Al Al Al Al Al Al Al Al Al Al Al Al Al Al Al Al Al Al Al Al Al Al Al Al Al Al Al Al Al Al Al Al Al Al Al Al Al Al Al Al Al Al Al Al Al Al Al Al Al Al Al Al Al Al Al Al Al Al Al Al Al Al Al Al Al Al Al Al Al Al Al Al Al Al Al Al Al Al Al Al Al Al Al Al Al Al Al Al Al Al Al Al Al Al F", "lowest_form_A": [[-0.71, 11.77, 0.65], [-2.12, 9.58, 1.68], [-2.12, 13.43, 25.64], [-0.71, 8.85, 26.27], [2.12, 4.85, 0.65], [0.71, 2.66, 1.68], [0.71, 6.51, 25.64], [2.12, 1.93, 26.27], [2.12, 11.77, 0.65], [0.71, 9.58, 1.68], [0.71, 13.43, 25.64], [2.12, 8.85, 26.27], [4.94, 11.77, 0.65], [3.53, 9.58, 1.68], [3.53, 13.43, 25.64], [4.94, 8.85, 26.27], [-0.71, 7.24, 2.17], [-2.12, 11.92, 3.12], [-0.71, 9.6, 4.03], [-2.12, 7.29, 4.71], [-0.72, 11.91, 5.56], [-2.13, 9.59, 6.41], [-0.71, 7.29, 7.18], [-2.14, 11.9, 8.0], [-0.72, 9.59, 8.83], [-2.12, 7.28, 9.62], [-0.73, 11.89, 10.4], [-2.12, 9.62, 11.27], [-0.73, 7.31, 12.18], [-2.13, 11.92, 12.87], [-2.14, 8.94, 14.02], [-0.73, 11.16, 15.06], [-2.16, 13.49, 15.71], [-0.72, 8.85, 16.55], [-2.14, 11.16, 17.46], [-0.75, 13.47, 18.26], [-2.13, 8.85, 19.02], [-0.72, 11.16, 19.88], [-2.13, 13.47, 20.68], [-0.71, 8.85, 21.46], [-2.12, 11.16, 22.3], [-0.71, 13.47, 23.14], [-2.12, 8.84, 23.88], [-0.7, 11.15, 24.71], [2.12, 0.32, 2.17], [0.71, 5.0, 3.12], [2.12, 2.68, 4.03], [0.7, 0.37, 4.71], [2.11, 4.99, 5.56], [0.7, 2.68, 6.42], [2.11, 0.37, 7.18], [0.69, 4.98, 8.01], [2.11, 2.68, 8.84], [0.69, 0.36, 9.6], [2.1, 4.98, 10.44], [0.69, 2.67, 11.27], [2.14, 0.37, 12.01], [0.68, 4.98, 12.87], [0.68, 2.17, 13.95], [2.1, 4.25, 15.08], [0.68, 6.58, 15.62], [2.1, 1.94, 16.61], [0.68, 4.25, 17.46], [2.09, 6.56, 18.19], [0.69, 1.94, 19.05], [2.1, 4.25, 19.87], [0.7, 6.55, 20.67], [2.11, 1.94, 21.46], [0.7, 4.24, 22.3], [2.12, 6.54, 23.14], [0.71, 1.93, 23.88], [2.13, 4.23, 24.72], [2.12, 7.24, 2.17], [0.71, 11.92, 3.12], [2.12, 9.6, 4.03], [0.7, 7.28, 4.71], [2.12, 11.92, 5.56], [0.7, 9.59, 6.41], [2.1, 7.28, 7.18], [0.69, 11.9, 7.99], [2.1, 9.59, 8.82], [0.69, 7.27, 9.65], [2.1, 11.89, 10.4], [0.68, 9.56, 11.24], [2.09, 7.31, 12.18], [0.68, 11.76, 12.78], [0.68, 8.93, 14.02], [2.09, 11.16, 15.06], [0.68, 13.4, 15.95], [2.08, 8.85, 16.55], [0.68, 11.12, 17.49], [2.12, 13.47, 18.26], [0.69, 8.83, 19.02], [2.11, 11.16, 19.89], [0.7, 13.46, 20.7], [2.11, 8.86, 21.47], [0.7, 11.16, 22.3], [2.12, 13.47, 23.14], [0.71, 8.84, 23.88], [2.13, 11.15, 24.72], [4.94, 7.24, 2.17], [3.53, 11.92, 3.12], [4.94, 9.6, 4.03], [3.53, 7.28, 4.71], [4.94, 11.91, 5.56], [3.52, 9.59, 6.41], [4.93, 7.29, 7.18], [3.52, 11.9, 8.0], [4.93, 9.59, 8.84], [3.49, 7.29, 9.62], [4.92, 11.9, 10.44], [3.5, 9.61, 11.27], [4.87, 7.3, 12.01], [3.48, 11.91, 12.87], [3.5, 8.94, 14.02], [4.91, 11.17, 15.07], [3.53, 13.49, 15.72], [4.91, 8.86, 16.61], [3.5, 11.16, 17.46], [4.93, 13.48, 18.19], [3.51, 8.85, 19.03], [4.93, 11.17, 19.87], [3.53, 13.47, 20.68], [4.93, 8.86, 21.46], [3.53, 11.16, 22.3], [4.95, 13.46, 23.14], [3.53, 8.84, 23.88], [4.95, 11.15, 24.71], [-4.97, 7.25, 14.32]], "top_of_the_easiest_route_A": [[-0.71, 11.77, 0.65], [-2.12, 9.58, 1.68], [-2.12, 13.43, 25.64], [-0.71, 8.85, 26.27], [2.12, 4.85, 0.65], [0.71, 2.66, 1.68], [0.71, 6.51, 25.64], [2.12, 1.93, 26.27], [2.12, 11.77, 0.65], [0.71, 9.58, 1.68], [0.71, 13.43, 25.64], [2.12, 8.85, 26.27], [4.94, 11.77, 0.65], [3.53, 9.58, 1.68], [3.53, 13.43, 25.64], [4.94, 8.85, 26.27], [-0.71, 7.24, 2.19], [-2.13, 11.9, 3.13], [-0.72, 9.57, 4.03], [-2.13, 7.26, 4.72], [-0.73, 11.88, 5.57], [-2.15, 9.55, 6.42], [-0.74, 7.24, 7.2], [-2.16, 11.85, 8.01], [-0.76, 9.54, 8.85], [-2.15, 7.22, 9.62], [-0.77, 11.83, 10.42], [-2.2, 9.52, 11.3], [-0.77, 7.26, 12.28], [-2.15, 11.83, 12.86], [-1.92, 9.1, 14.09], [-0.66, 11.28, 15.1], [-2.1, 13.54, 15.64], [-0.65, 8.91, 16.58], [-2.1, 11.2, 17.46], [-0.72, 13.51, 18.25], [-2.1, 8.89, 19.02], [-0.69, 11.19, 19.88], [-2.11, 13.49, 20.68], [-0.69, 8.88, 21.46], [-2.1, 11.18, 22.3], [-0.7, 13.48, 23.14], [-2.11, 8.85, 23.88], [-0.69, 11.15, 24.72], [2.11, 0.32, 2.18], [0.7, 4.98, 3.13], [2.11, 2.65, 4.03], [0.69, 0.34, 4.72], [2.1, 4.96, 5.57], [0.68, 2.63, 6.42], [2.08, 0.32, 7.19], [0.67, 4.94, 8.01], [2.08, 2.62, 8.84], [0.64, 0.3, 9.62], [2.07, 4.93, 10.44], [0.64, 2.62, 11.23], [2.07, 0.22, 11.97], [0.68, 4.9, 12.85], [0.57, 2.26, 13.99], [2.12, 4.28, 15.09], [0.74, 6.63, 15.63], [2.14, 1.99, 16.58], [0.71, 4.28, 17.46], [2.13, 6.6, 18.17], [0.71, 1.96, 19.02], [2.13, 4.28, 19.87], [0.73, 6.57, 20.67], [2.13, 1.96, 21.46], [0.72, 4.26, 22.3], [2.13, 6.56, 23.14], [0.72, 1.94, 23.88], [2.13, 4.24, 24.71], [2.11, 7.24, 2.18], [0.7, 11.9, 3.13], [2.11, 9.57, 4.03], [0.69, 7.26, 4.72], [2.1, 11.88, 5.56], [0.67, 9.55, 6.42], [2.08, 7.24, 7.21], [0.66, 11.84, 7.99], [2.07, 9.52, 8.84], [0.65, 7.22, 9.69], [2.06, 11.81, 10.38], [0.63, 9.51, 11.28], [2.05, 7.26, 12.25], [0.66, 11.77, 12.8], [0.78, 9.01, 14.04], [2.12, 11.27, 15.07], [0.72, 13.5, 15.93], [2.16, 8.9, 16.54], [0.73, 11.18, 17.5], [2.16, 13.51, 18.27], [0.73, 8.87, 19.03], [2.14, 11.19, 19.89], [0.72, 13.49, 20.69], [2.13, 8.88, 21.47], [0.72, 11.18, 22.3], [2.13, 13.48, 23.14], [0.72, 8.85, 23.88], [2.13, 11.15, 24.72], [4.93, 7.24, 2.19], [3.52, 11.9, 3.13], [4.93, 9.57, 4.03], [3.51, 7.26, 4.72], [4.92, 11.88, 5.57], [3.5, 9.55, 6.42], [4.9, 7.24, 7.19], [3.49, 11.85, 7.99], [4.89, 9.54, 8.84], [3.47, 7.22, 9.66], [4.89, 11.85, 10.43], [3.45, 9.54, 11.26], [4.82, 7.24, 12.12], [3.5, 11.81, 12.82], [3.53, 8.97, 14.02], [4.9, 11.28, 15.1], [3.57, 13.56, 15.78], [4.98, 8.89, 16.52], [3.54, 11.2, 17.48], [4.97, 13.52, 18.2], [3.54, 8.88, 19.02], [4.96, 11.19, 19.87], [3.56, 13.5, 20.68], [4.95, 8.88, 21.46], [3.55, 11.18, 22.3], [4.96, 13.48, 23.14], [3.54, 8.85, 23.88], [4.96, 11.15, 24.72], [-3.93, 7.76, 13.68]]}, "run_times": ["search for forms and paths on the learned potential PET-MAD, 36 runs (107 to 129 atoms): 2 to 2,128 s each on 8 vCPUs (AMD EPYC, Intel Xeon).", "search for forms and paths on the learned potential PET-MAD, 2 runs (127 to 129 atoms): 2,913 to 9,591 s each on 16 vCPUs (AMD EPYC).", "force constants on the learned potential PET-MAD, from which DFT's optimiser starts, 26 runs (127 to 129 atoms): 34 to 166 s each on 8 vCPUs (AMD EPYC, Intel Xeon).", "r²SCAN relaxations of forms, paths and saddles in the DFT code, 34 runs (127 to 129 atoms): 7 to 144 s each on one H100.", "r²SCAN single point, with a search for lower electronic states, in the DFT code, 25 runs (127 to 129 atoms): 20 to 34 s each on one H100.", "PBEsol stresses of the perfect crystal, for its lattice, in the DFT code (1 atoms): 4 s on 16 vCPUs (AMD EPYC).", "PBEsol single point, with a search for lower electronic states, in the DFT code, 12 runs (107 to 129 atoms): 15 to 32 s each on one H100.", "RPBE stresses of the perfect crystal, for its lattice, in the DFT code (1 atoms): 4 s on 16 vCPUs (AMD EPYC).", "RPBE single point, with a search for lower electronic states, in the DFT code, 11 runs (127 to 129 atoms): 15 to 21 s each on one H100.", "PBEsol single point, with a search for lower electronic states, in the DFT code (128 atoms): 87 s on 16 vCPUs (AMD EPYC).", "RPBE single point, with a search for lower electronic states, in the DFT code (128 atoms): 119 s on 16 vCPUs (AMD EPYC).", "r²SCAN relaxations of forms, paths and saddles in the DFT code, 10 runs (107 to 109 atoms): 70 to 325 s each on 8 vCPUs (AMD EPYC).", "r²SCAN single point, with a search for lower electronic states, in the DFT code (108 atoms): 18 s on one H200.", "PBEsol single point, with a search for lower electronic states, in the DFT code, 2 runs (107 to 108 atoms): 12 to 13 s each on one H200.", "RPBE single point, with a search for lower electronic states, in the DFT code, 3 runs (107 to 108 atoms): 12 to 16 s each on one H200.", "r²SCAN single point, with a search for lower electronic states, in the DFT code, 2 runs (107 atoms): 98 to 104 s each on 16 vCPUs (AMD EPYC).", "r²SCAN single point, with a search for lower electronic states, in the DFT code, 3 runs (108 to 109 atoms): 141 to 145 s each on 8 vCPUs (AMD EPYC).", "PBEsol single point, with a search for lower electronic states, in the DFT code, 3 runs (108 to 109 atoms): 65 to 68 s each on 8 vCPUs (AMD EPYC).", "RPBE single point, with a search for lower electronic states, in the DFT code, 3 runs (108 to 109 atoms): 78 to 82 s each on 8 vCPUs (AMD EPYC)."]}